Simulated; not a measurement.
{"formula": "YIr4Ga6", "space_group": "P-6m2", "property": "plasma frequency and Fermi velocity", "method": {"name": "r²SCAN", "program": "The DFT code and BoltzTraP2 26.3.1", "known_error": "In our tests on 28 metals, its plasma frequencies missed the measured ones by 13% in the median and were mostly too high, most of all in the magnets Fe and FeSn, at 1.7 and 2.6 times the measured."}, "notes": ["BoltzTraP2 interpolated the bands from 273 irreducible k-points. The sums over the Fermi surface are at 300 K, without spin–orbit coupling. The plasma frequency is Drude's, unscreened. All electrons are taken to have one mean free path λ, which isn't calculated. Correlations that make electrons heavier are left out."], "values": {"plasma_frequency_eV": 4.26, "rms_fermi_velocity_1e5_m_per_s": 5.18, "resistivity_times_mean_free_path_1e-16_ohm_m2": 15.5, "lowest_plasma_frequency_eV": 3.07, "highest_plasma_frequency_eV": 5.96, "resistivity_times_mean_free_path_along_best_axis_1e-16_ohm_m2": 8.62, "resistivity_times_mean_free_path_along_worst_axis_1e-16_ohm_m2": 25.9}, "structure": {"cell": {"a": 7.353, "c": 3.843}, "sites": [["Y", "1a", 0, 0, 0], ["Ir", "1c", "1/3", "2/3", 0], ["Ir", "3k", 0.7977, 0.2023, 0.5], ["Ga", "3j", 0.5323, 0.4677, 0], ["Ga", "3k", 0.1926, 0.8074, 0.5]], "relaxed_in": "r²SCAN", "starting_structure": "a guess, made by putting other elements into a known structure and scaling its cell"}, "ground_state": {"method": "r²SCAN", "program": "dft", "energy_above_hull_meV_per_atom": 43, "magnetic_order": "none"}, "notes_on_the_results": {"notes": ["The plasma frequency is 3.07 eV in the ab plane and 5.96 along c, with a root mean square of 4.26. On their own k-mesh, these sums have 0.42 states per eV and atom at the Fermi level.", "The resistivity times λ is 25.9 × 10⁻¹⁶ Ω m² in the ab plane and 8.62 along c, with a harmonic mean of 15.5."]}, "run_times": {"this_property": ["r²SCAN single point with band energies (11 atoms, 270 k-points, bands at 56 k-points): 25 s on 4 vCPUs (AMD EPYC).", "r²SCAN single point with band energies, 4 runs (11 atoms, 270 k-points): from 11 s (bands at 108 k-points) to 33 s (bands at 320 k-points) on 16 vCPUs (AMD EPYC), summing to 99 s.", "BoltzTraP2, band interpolation and Boltzmann transport, 3 runs (11 atoms): from 5 s (6 bands, 56 irreducible k-points) to 6 s (7 bands, 273 irreducible k-points) on 4 vCPUs (AMD EPYC), summing to 17 s.", "Together these used 29 vCPU-minutes."]}}